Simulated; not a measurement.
{"film": "amorphous In–Zn oxide (In:Zn = 1:3)", "defect": "one Cl in place of an O", "series": "Cl atoms in place of O in amorphous In–Zn oxide (In:Zn = 1:3), from site to site", "method": "Plane-wave PAW DFT in our DFT code, at the one k-point (¼, ¼, ¼) and at the film's own fixed lattice. r²SCAN found the structures, with the middle of a smooth cutoff at 330 eV in the searches and then at 540 eV. HSE06, DD-PBE0 and HISS are single points at those structures, at 510 eV. DD-PBE0 has 1/ε∞ = 0.252 of exact exchange, by the film's calculated ε∞, and HISS is a double range-separated hybrid. An even number of electrons was relaxed without spin, and then tested for a lower magnetic state in r²SCAN, but not in the hybrids. \"HSE06, relaxed\" is no single point, but has each structure converged again in HSE06. At each charge DFT relaxed starting structures about the site. Where a first round of those gave a form of the wanted sort, with an even number of electrons, a learned potential proposed more. The lowest form of that sort was taken, which needn't be the lowest in the cell. Where hops were searched, it then settled, step by step, into any lower minimum that it reaches with its charge kept, either over less than 0.2 eV or, if that minimum is no hop away, by a way no higher than its lowest hop. The film wasn't annealed about it. At +1 it's the ion Cl⁻ at the chosen O's site, or within 2.5 Å of it. At −1, r²SCAN searched for a form that traps two further electrons on metals, of which one lies within 4.2 Å of that site or of the ion. Where there is none, or the level (+1/−1) lies over the conduction edge, it's a shallow donor as far as this search shows, and any such trap is at most metastable. Its starts had the ion at or beside its site, so that form and level are for an ion that has had no time to diffuse away. Parting into a neutral vacancy and a distant ion is often lower, and is estimated apart, where both were calculated. That adds the vacancy's formation energy to that of the added ion that is its cell's lowest in r²SCAN, with no interaction or barrier. Charge 0 wasn't searched, since all three traps of one electron that we tested gave it to the band in a larger cell. A hop moves the defect by over 1.5 Å, or changes which anions are bonded to each other. It keeps its charge all the way, and in r²SCAN has a barrier back of at least 0.15 eV. Ways on which the charge leaves for a band weren't aimed at, and don't count. A move of under 2.5 Å counts only if the ion both loses a metal and gains one. Changing places with an O was hardly searched. A hop may only cross the void that it's in, and leaving that can take several times as much, so the lowest doesn't show how mobile it is. Its hops were aimed at places between the film's atoms. Most leave its own site vacant, though an O may move in. Those by way of a second vacancy, which may be far lower, weren't searched. A hop's barrier is r²SCAN's highest saddle over the start, with no zero-point energy or correction for images. Where it has several, those within 0.1 eV of that one were tested too, and some lower ones, as where its prefactor is large. Its rate adds the waiting time over any of them that lengthens the wait by a quarter or more in some method. An untested one may still be the slowest. A rate is along that one way, and counts no time in any minimum but the start. A hop's end may fall further. A single hop may be undone, so these aren't the activation energies of diffusion. Climbing-image nudged elastic bands (NEBs) ran towards the likeliest neighbouring minima. A saddle was sought at each hump, and any that converged was relaxed down both sides, until saddles, or NEBs with no hump, joined the two ends, or a few rounds had run. The lowest hops found are given, with each sort of end in turn. Rates are from harmonic transition-state theory with quantum modes and no thermal expansion, times Skodje and Truhlar's tunnelling factor for a parabolic barrier. A prefactor is one saddle's rate divided by exp(−barrier/kT), so it includes the zero-point energy, which the barrier leaves out. Every method's rate has r²SCAN's prefactor, in which any other mode within 15 cm⁻¹ of zero counts as 15. The modes are the whole cell's, at the lower cutoff. Structures and charges are r²SCAN's. A way that was still unjoined after a few rounds of NEBs was dropped, unless those put it under every joined hop, in which case more were run. In, Ga and Zn count as bonded to O, F or N within 2.65, 2.35 and 2.5 Å, and to Cl within 0.35 more. Two anions are bonded within 2.1 Å, or 2.3 with Cl. A metal's count of O leaves out an added O₂. Its bond to O is broken or made if it passes that length by 0.15 Å on both sides.", "film's_making": "The film is modelled by 7 cubic, periodic and stoichiometric cells of 153 atoms, with no surface and no hydrogen of their own. A learned potential cooled each from a melt, at 30 K/ps from 1,900 to 700 K, at no pressure. Most compositions were cooled more slowly, but those like this one then tend to crystallise. 3 more of this film's cells were dropped for beginning to crystallise. r²SCAN relaxed the cells to zero pressure, though a cube keeps a shear stress of about 1 GPa, and aged them: it put a vacancy (neutral, and +2) or a proton at each O, or a hydride beside each metal atom, relaxed, undid that and relaxed again, and kept any form that was over 0.04 eV lower with no O–O or metal–metal bond. A wider search can still find lower ones. A sputtered or ALD film isn't made so, and its structure may differ.", "known_errors": "At 14 sites of seven such defects in two compositions, r²SCAN's search was repeated with about twice the starts and paths. Two, of F and Cl in an O's place, found lower starts and hadn't ended. Of the others' 14 lowest barriers, eight stayed within 0.05 eV, and six fell, by 3 to 23%, so a lower hop is often missed. Converged again in cells four times as large, in r²SCAN at the lower cutoff, 13 barriers moved by 0.06 eV (root mean square; 4% of their mean), and one of them by about 20%. Another, which moves 26 atoms, didn't converge there. At the same structures, 94 r²SCAN barriers, none of them O₂'s, differed in VASP by 0.05 eV (root mean square; 4% of their mean), and the oxide ion's by 9%. Against the RPA at the same structures, 131 barriers of F, Cl, N₂ and the oxide ion differed by 8% in r²SCAN, 4% in HSE06, 5% in DD-PBE0 and 14% in HISS (root mean squares, over their mean of 1.3 eV). These defects' prefactors weren't tested, and nor was the harmonic approximation.", "lab_check": "We know of no measured barrier or rate that is surely this defect's, so these values are unchecked.", "cell": {"atoms": "In18 Zn54 O81", "side_Å": 12.39, "film's_density_g/cm³": 6.03}, "site": "cell 3, site 77 (In2Zn2), an O that was chosen at random, apart from its cell's others", "charges": [{"charge": "+1", "start": {"it_is": "a chloride ion", "its_anions": [{"atom": "Cl", "its_metals_(and_how_many_O_each_has)": "Zn at 2.30 Å (4 O), In at 2.60 Å (4 O), In at 2.62 Å (5 O), Zn at 2.77 Å (4 O)", "Bader_charge_e": -0.66}]}, "search": "90 relaxations at neighbouring places, 87 NEBs and 55 saddles, some of which may be the same", "hops": [{"hop": "Cl moves to another place", "its_move_Å": 2.44, "its_metals": {"kept": "Zn2", "lost": "In2", "gained": "In"}, "from_its_site_at_the_start_and_the_end_Å": [0.3, 2.6], "an_O_ends_within_1_Å_of_where_it_was": false, "saddles_on_the_way": 5, "film's_change": {"furthest_move": "Cl by 2.44 Å", "move_over_0.5_Å": "1 Cl, 13 O and 11 Zn", "bonds_broken": "3 In–O and 12 Zn–O", "bonds_made": "1 In–O and 10 Zn–O"}, "saddle": {"its_unstable_mode_moves_most": "O", "its_anions": [{"atom": "Cl", "its_metals_(and_how_many_O_each_has)": "Zn at 2.35 Å (3 O), Zn at 2.49 Å (4 O), In at 2.84 Å (5 O), Zn at 2.85 Å (4 O)", "Bader_charge_e": -0.67}], "moving_O's_metals": "Zn at 1.84 Å (3 O), Zn at 1.93 Å (4 O), Zn at 1.93 Å (4 O)", "atoms_within_3.5_Å_of_the_moving_O_xyz": "O 0.00 0.00 0.00; Zn -0.41 -1.47 -1.04; Zn -0.84 1.52 0.84; Zn 1.62 -0.79 0.69; O -2.33 -1.02 -0.67; Cl 1.87 0.30 -1.93; O 0.67 -0.92 2.57; O -2.04 0.67 2.09; O 0.58 2.31 1.86; In -2.36 -1.31 1.51; Zn 1.60 0.84 2.58; In -2.60 0.82 -1.57; O -2.12 2.47 -0.40; O 3.02 0.46 1.23; O -0.09 -3.28 -1.17", "imaginary_wavenumber_cm⁻¹": 36}, "end": {"it_is": "a chloride ion", "its_anions": [{"atom": "Cl", "its_metals_(and_how_many_O_each_has)": "Zn at 2.31 Å (3 O), Zn at 2.56 Å (4 O), In at 2.76 Å (4 O)", "Bader_charge_e": -0.67}]}, "end_over_the_start_eV": {"r²SCAN": 0.9, "HSE06": 0.9, "DD-PBE0": 0.9, "HISS": 0.72, "HSE06, relaxed": 0.9}, "barrier_eV": {"r²SCAN": 1.87, "HSE06": 1.83, "DD-PBE0": 1.83, "HISS": 1.62, "HSE06, relaxed": 1.82}, "barrier's_range_across_methods": {"eV": 0.26, "percent_of_their_mean": 14}, "repeats": [{"method": "Exact exchange with RPA correlation in our DFT code, on r²SCAN's orbitals, with a screening cutoff of 200 eV and at the same k-point and structures. The program warns of so coarse a mesh, but in one InGaZnO₄ cell a 2×2×2 one moved a level and two barriers of vacancies or H by under 0.01 eV (about 1% of a barrier).", "barrier_eV": 2.06}], "zero-point_change_eV": 0.13, "rates": {"100 °C": {"prefactor_THz": 0.2, "log10_of_the_rate_per_second": {"r²SCAN": -14.0, "HSE06": -13.5, "DD-PBE0": -13.4, "HISS": -10.5, "HSE06, relaxed": -13.2}, "range_in_decades": 3.5}, "250 °C": {"prefactor_THz": 0.39, "log10_of_the_rate_per_second": {"r²SCAN": -6.5, "HSE06": -6.1, "DD-PBE0": -6.1, "HISS": -4.0, "HSE06, relaxed": -5.9}, "range_in_decades": 2.5}, "400 °C": {"prefactor_THz": 0.52, "log10_of_the_rate_per_second": {"r²SCAN": -2.3, "HSE06": -2.0, "DD-PBE0": -2.0, "HISS": -0.4, "HSE06, relaxed": -1.9}, "range_in_decades": 1.9}}, "notes": ["Much of the cell rearranges on the way, so its barrier and prefactor may depend strongly on the cell's size."]}], "barriers_of_the_other_hops_that_were_found,_in_r²SCAN_at_the_lower_cutoff_eV": [2.55, 2.56], "notes": ["While its hops were searched, it settled 0.27 eV under the first search's lowest form, in r²SCAN, and they start from there."]}], "note_on_the_runs": "A run of rough relaxations has up to four, with the time of all and the steps of the longest.", "run_times": ["rough r²SCAN relaxations of a search, in our DFT code, 25 runs (153 atoms): 280 to 1,704 s each on 4 vCPUs (AMD EPYC, Intel Xeon).", "rough r²SCAN bands, with their saddles and descents, in our DFT code, 87 runs (153 atoms): 112 to 4,994 s each on 4 vCPUs (AMD EPYC, Intel Xeon).", "r²SCAN saddle search and single point, in our DFT code (153 atoms): 555 s on 8 vCPUs (Intel Xeon).", "single points in HSE06, DD-PBE0, HISS, with the search for lower states, in our DFT code, 2 runs (153 atoms): 39 to 48 s each on one H100.", "HSE06 saddle search and single point, in our DFT code (153 atoms): 28 s on one H100.", "r²SCAN relaxation and single point, in our DFT code (153 atoms): 233 s on 8 vCPUs (Intel Xeon).", "HSE06 relaxation and single point, in our DFT code (153 atoms): 26 s on one H100.", "the whole cell's rough r²SCAN force constants, by finite differences, in our DFT code, 2 runs (153 atoms): 158 to 166 s each on one H100.", "single point with r²SCAN, then the RPA, in our DFT code, 2 runs (153 atoms): 73 s each on one H100."]}